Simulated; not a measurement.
{"formula": "AuNb8Se20", "space_group": "C2/m", "property": "orbital make-up of the electronic states", "method": {"name": "r²SCAN+rVV10, with Löwdin's projections of the states", "program": "our DFT code", "known_error": "In our tests on 61 crystals, our DFT code and VASP agreed within 0.05 eV on a centre and 1 point on a share nine times in ten, but another choice of orbitals often changes a share by 10 to 60% of itself, and typically moves a centre by 0.1 eV, or by 0.3 for an early metal's d and 0.7 for a metal's p."}, "notes": ["Our DFT code projects the states on free atoms' orbitals, made orthogonal by Löwdin's method, and our own script averages over energy, so counts and shares are approximate.", "A shell's centre is the mean energy of the middle 80% of its filled states, over all its element's atoms, and its marks are the means around their 10% and 90% points. Its count includes its share of the bonds, so a formally empty shell has one too.", "Energies are from the Fermi level, and states are counted down to −12 eV, or −17 for Nb 4d and Se 4p. A shell may have gaps between its marks, so its centre is a mean and needn't be a level. Weight in a distant band can pull a mark far out, and the centre too.", "Densities of states are of both spins, and are converged to about 5%, except beside narrow peaks and in dips. Those at the Fermi level are averaged over about 0.1 eV, so beside a steep edge they take in its tail.", "The rest of the states lies in shells that aren't named, such as most elements' outer s, or in no orbital, as between the atoms. Most metals' empty p shells aren't projected on, so their neighbours' counts and shares take in part of that weight.", "These states are calculated without spin–orbit coupling, which would split Au 5d and Se 4p."], "structure": {"cell": {"a": 20.441, "b": 3.463, "c": 19.475, "beta": 107.04}, "sites": [["Au", "2a", 0, 0, 0], ["Nb", "4i", 0.1715, 0, 0.8114], ["Nb", "4i", 0.2263, 0, 0.279], ["Nb", "4i", 0.3489, 0, 0.5558], ["Nb", "4i", 0.4169, 0, 0.0989], ["Se", "4i", 0.0179, 0, 0.1328], ["Se", "4i", 0.0508, 0, 0.3913], ["Se", "4i", 0.098, 0, 0.5174], ["Se", "4i", 0.1223, 0, 0.0063], ["Se", "4i", 0.1736, 0, 0.6772], ["Se", "4i", 0.2433, 0, 0.4278], ["Se", "4i", 0.2891, 0, 0.0857], ["Se", "4i", 0.303, 0, 0.8256], ["Se", "4i", 0.3629, 0, 0.6985], ["Se", "4i", 0.4277, 0, 0.2342]], "relaxed_in": "r²SCAN+rVV10", "starting_structure": "a guess, made by putting other elements into another crystal's structure, and relaxing or resizing it with learned potentials"}, "values": {"filled_shells": {"Au 5d": {"electrons_per_atom": 9.2, "centre_eV": -5.37, "lower_mark_eV": -6.4, "upper_mark_eV": -3.2}, "Nb 4d": {"electrons_per_atom": 4.1, "centre_eV": -3.04, "lower_mark_eV": null, "upper_mark_eV": -0.5}, "Se 4p": {"electrons_per_atom": 4.3, "centre_eV": -3.37, "lower_mark_eV": -5.7, "upper_mark_eV": -1.4}}, "states_at_the_fermi_level_per_eV_per_atom": 0.32, "mean_states_per_eV_per_atom_in_ranges_from_the_fermi_level": {"−1.5 to 0 eV": 0.41, "−0.3 to 0 eV": 0.38, "0 to 0.3 eV": 0.26, "0 to 1.5 eV": 0.37}, "shares_at_the_fermi_level_percent": {"Nb 4d": 70, "Se 4p": 26, "the rest": 4}, "states_at_the_fermi_level_per_eV_per_atom_of_its_element": {"Au 5d": 0.027, "Nb 4d": 0.8, "Se 4p": 0.12}}, "ground_state": {"method": "r²SCAN+rVV10", "program": "our DFT code", "energy_above_hull_meV_per_atom": 0, "magnetic_order": "ferromagnetic", "kind_of_order_is_decided_in_this_method": false}, "notes_on_the_results": {"notes": ["Part of Nb 4d lies far down, among the s bands, which pull its lower mark down to −8.7 eV, so that isn't given as a value.", "Within 1.5 eV of the Fermi level the density of states, per eV and atom and averaged over about 0.1 eV, is highest (0.87) at the lower end of that range. Within 1.5 eV of the Fermi level it is lowest (0.11) at +0.50 eV.", "The remaining notes are on the crystal's structure and ground state.", "The magnetic order is undecided, since a further order might lie lower by a rougher run, and the search that included it couldn't be completed. DFT often gives a metal weak moments that the real one lacks, so this one's may not be real."]}, "run_times": {"this_property": ["Our DFT code, r²SCAN+rVV10 single point with density of states (29 atoms, 10×10×10 k-mesh, 19×19×19 k-mesh for the density of states, spin-polarised): 85 min on 32 vCPUs (Intel Xeon)."]}}